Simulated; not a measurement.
{"property": "nucleation of a metal on a surface: a small cluster, flat against heaped", "metal": "Ti", "atoms": 5, "substrate": "bare rutile TiO₂(110)", "series": ["Ti clusters on bare rutile TiO₂(110), by the number of atoms", "Clusters of 5 atoms on bare rutile TiO₂(110), by the metal", "Clusters of 5 Ti atoms, by the substrate"], "slab": "The slab was cut from the bulk crystal, with 3 trilayers, of which the lowest is held. Its back has split water, which stands in for the crystal below. Its cell has 126 atoms. Binding on this face swings with the number of layers. The slab's highest filled level lies in its lower half, about 0.3 eV inside the upper half's gap.", "method": "Plane-wave PAW DFT, with a dipole correction, a 2×2 k-mesh and 0.03 eV of Gaussian smearing, from which the energies are extrapolated to none. r²SCAN+rVV10 (cutoff 570 eV) chose the structures. PBEsol (510 eV) and rev-vdW-DF2 (510 eV) relaxed those again wherever they give a value, with no wider search. All are on r²SCAN+rVV10's lattice. In the DFT code each final energy had a search for lower electronic states with collinear spins, which doesn't try every magnetic order. There is no spin–orbit, zero-point or thermal term, and no vibrations were calculated. The free atom is in each method's lowest state, which needn't be the real atom's.", "search": "The learned potentials PET-MAD-S v1.6.0 and PET-OMat-S v1.0.0 (with D3) and a third one relaxed 510 random, grown and altered starts, and any that split or came within 4.3 Å of its periodic image was dropped. r²SCAN+rVV10 at 450 eV on a 1×1 k-mesh shifted off Γ began to relax 24 of their low structures, and went on with 9, of which 5 had the full settings. A potential also chose some of the relaxations' steps, but every structure here ends on DFT's own forces (at most 0.06 eV/Å, or 0.08 in the other relaxed methods).", "definitions": "A cluster is heaped if an atom sits on top of others, or stands over 1.2 Å above one and clearly further from the slab, so an upright one counts. Any other is called flat, and can be tilted, puckered or even three-dimensional. Either may be a saddle. One under which a bond of the slab has parted counts apart, as reacted. Reactions, alloying and defects weren't searched for. But for their difference, the energies are of the lower of flat and heaped, and a positive binding is a gain.", "known_errors": "This method missed our own marks against measurements. In r²SCAN+rVV10, dimers' binding on metals had a median error of 47% (0.09 eV; always guessing the measured median gives 34%), too strong in 6 of 14, with the right sign in 10 of 11 changes over 0.1 eV. Lone atoms' binding, nearly all on metals, had a median error of 26% (0.53 eV; always guessing the measured median gives 15%), too strong in 21 of 26, with the right sign in 48 of 62 changes over 0.1 eV. Whether the flat cluster of six is the lower gave the observed wetting in 50 of 59 pairs, and wrongly said 'wets' in 9 and 'does not wet' in 0, while guessing that metals alone are wetted gets 50. No nitride, silica or passivated face was among these. A search of twice the effort from another seed, on 25 random pairs of this sort, ended over 0.1 eV lower for 8 of 129 structures and as much higher for 1 (by at most 1.2 eV, or 11% of that one's binding against free atoms). It found 6 forms that the first hadn't, and missed 3. With a denser mesh (and a metal one layer thicker) or a wider sheet, the binding per atom of 12 clusters of four against free atoms moved by at most 0.09 eV (2%). Heaped less flat moved by at most 0.11 eV (10% of its mean size), but for one case whose new search missed the lowest heap, by 2.0 eV.", "doubts": ["Some of these results are doubtful; see the notes after them."], "energies_eV": {"heaped less flat, for the whole cluster (positive if flat is lower)": {"r²SCAN+rVV10": -0.71}, "binding per atom, against lone adatoms": {"r²SCAN+rVV10": -0.38}, "binding of the last atom, against a lone adatom": {"r²SCAN+rVV10": -0.74}, "energy per atom over the bulk metal": {"r²SCAN+rVV10": 0.01}, "binding per atom, against free atoms": {"r²SCAN+rVV10": 4.86}, "binding against two clusters, of 3 and 2 atoms": {"r²SCAN+rVV10": -0.38}}, "changes_of_form": ["In PBEsol the flat cluster reacted with the surface.", "In rev-vdW-DF2 the flat cluster reacted with the surface.", "In PBEsol the heaped cluster reacted with the surface.", "In rev-vdW-DF2 the heaped cluster reacted with the surface."], "reacted_over_the_lowest_intact_in_r²SCAN+rVV10_eV": -1.68, "structures_in_r²SCAN+rVV10": {"surface_cell_ang": [[10.97, 0.0], [3.31, 10.46]], "flat": {"shape": "planar", "raised_atoms": 0, "distances_between_neighbours_ang": [2.49, 2.88, 3.0, 3.07, 3.08], "each_atom's_nearest_in_the_slab_ang": ["O 1.97, O 2.00, O 2.00", "O 1.95, O 2.05, O 2.17", "O 1.89, O 1.98", "O 1.98, O 2.00, O 2.05", "O 1.97, O 1.99, O 2.07"], "heights_over_the_clean_slab's_highest_atom_but_H_ang": [0.63, 0.65, 0.96, 0.64, 0.6], "largest_move_of_a_slab_atom_but_H_ang": 0.48, "bader_charge_e": 5.36, "atoms'_Hirshfeld_moments_muB": [1.1, -0.2, 0.6, 1.1, 1.1], "moment_of_the_cell_muB": 6.6, "work_function_eV": 3.11, "binding_within_the_cluster_lifted_off_and_frozen_eV": 6.12, "binding_of_that_frozen_cluster_to_the_slab_eV": 17.48, "distance_to_its_periodic_image_ang": 5.0, "atoms_from_its_middle_ang": ["Ti 0.39 -1.99 -0.06", "Ti -1.16 0.59 -0.05", "Ti -3.15 -0.88 0.27", "Ti 2.84 -0.12 -0.06", "Ti 1.08 2.39 -0.10"], "nearest_slab_atoms_ang": ["O -3.27 0.86 -0.47", "O -1.21 0.35 -1.98", "O 1.18 2.15 -2.05", "O 0.17 -3.87 -0.60", "O 2.75 0.07 -2.02", "O -3.71 -1.48 -1.54", "O 1.26 4.31 -0.58", "O 0.27 -1.75 -2.05", "O 2.34 -2.04 -0.55", "O 4.75 -0.54 -0.50", "O -0.92 2.54 -0.61", "Ti 3.93 -1.59 -1.98", "Ti -0.05 3.76 -2.08", "Ti 1.45 -3.39 -2.14", "Ti -2.46 1.99 -2.01", "Ti -1.69 -1.60 -2.02", "Ti 0.79 0.20 -2.03", "Ti 3.20 2.05 -2.04", "Ti -4.88 0.23 -1.84", "O 3.61 3.90 -1.71", "O -2.20 -3.47 -1.70"]}, "heaped": {"shape": "three-dimensional", "raised_atoms": 1, "distances_between_neighbours_ang": [2.6, 2.64, 2.66, 2.73, 2.93, 2.98, 3.21], "each_atom's_nearest_in_the_slab_ang": ["Ti 2.88", "O 1.82, O 1.95, O 1.95", "O 1.95, O 2.03, O 2.09", "O 1.85, O 1.95, O 1.96", "O 1.95, O 2.01, O 2.02"], "heights_over_the_clean_slab's_highest_atom_but_H_ang": [1.88, 0.62, 0.71, 0.66, 0.72], "largest_move_of_a_slab_atom_but_H_ang": 0.53, "bader_charge_e": 4.62, "atoms'_Hirshfeld_moments_muB": [-1.1, -0.3, 0.1, -0.3, -0.7], "moment_of_the_cell_muB": 0.4, "work_function_eV": 3.31, "binding_within_the_cluster_lifted_off_and_frozen_eV": 7.84, "binding_of_that_frozen_cluster_to_the_slab_eV": 16.47, "distance_to_its_periodic_image_ang": 6.6, "atoms_from_its_middle_ang": ["Ti 0.17 0.11 0.96", "Ti -0.10 2.51 -0.30", "Ti -0.24 -2.18 -0.21", "Ti 2.35 -0.81 -0.26", "Ti -2.18 0.38 -0.20"], "nearest_slab_atoms_ang": ["O -1.89 2.33 -0.60", "O 1.75 -2.49 -0.77", "O 2.10 -0.13 -2.07", "O -1.89 0.21 -2.12", "O 0.54 4.28 -0.79", "O -0.34 -1.86 -2.13", "O 0.50 2.04 -2.10", "O 4.25 -0.78 -0.74", "O -4.06 0.77 -0.82", "O -0.44 -4.10 -0.82", "Ti 3.29 -1.78 -2.38", "Ti -0.63 3.67 -2.49", "Ti -3.19 1.80 -2.30", "Ti 0.82 -3.59 -2.30", "Ti 0.11 0.08 -1.91", "Ti -2.37 -1.78 -2.21", "Ti 2.55 1.86 -2.35"]}, "reacted": {"shape": "three-dimensional", "distances_between_neighbours_ang": [2.7, 2.72, 2.88, 2.97, 2.97, 3.02, 3.06, 3.39], "each_atom's_nearest_in_the_slab_ang": ["O 1.92, O 1.99, O 2.11", "O 1.97, O 1.99, O 2.09", "O 1.96, O 2.07, O 2.10, O 2.18, O 2.20", "O 1.86, O 1.89, O 1.95", "O 1.89, O 1.99, O 1.99, O 2.00"], "heights_over_the_clean_slab's_highest_atom_but_H_ang": [0.66, 0.58, -1.13, 0.71, 0.61], "slab_bonds_parted": {"O–Ti": 3}, "largest_move_of_a_slab_atom_but_H_ang": 2.66, "bader_charge_e": 6.51, "atoms'_Hirshfeld_moments_muB": [1.2, 0.9, 0.7, 0.5, 0.7], "moment_of_the_cell_muB": 7.5, "work_function_eV": 3.27, "distance_to_its_periodic_image_ang": 6.7, "atoms_from_its_middle_ang": ["Ti 0.50 2.17 0.37", "Ti 2.10 -0.39 0.30", "Ti -0.23 0.25 -1.42", "Ti -2.20 0.13 0.42", "Ti -0.17 -2.16 0.32"], "nearest_slab_atoms_ang": ["O -2.00 -1.72 0.53", "O -3.90 0.66 -0.20", "O 0.54 4.03 -0.14", "O -1.42 1.74 -0.35", "O 0.65 2.00 -1.61", "O 1.88 -0.30 -1.66", "O -0.41 -4.08 -0.11", "O 4.02 -0.74 -0.07", "O 1.74 -2.40 -0.18", "O -0.38 -1.83 -1.64", "O -0.16 0.16 -3.48", "Ti 3.35 -1.97 -1.44", "Ti 1.01 -1.36 -3.17", "Ti 0.91 -3.89 -1.48", "Ti -0.56 3.53 -1.76", "Ti -3.19 1.70 -1.69", "Ti -2.44 -1.91 -1.61", "Ti 2.62 1.74 -1.65", "O -1.86 2.51 -2.81", "O 2.95 3.58 -1.22", "O -4.33 -1.76 -1.28"]}}, "lone_adatom": {"binding_against_the_free_atom_eV": {"r²SCAN+rVV10": 5.24, "PBEsol": 6.17, "rev-vdW-DF2": 5.77}, "in_r²SCAN+rVV10": {"each_atom's_nearest_in_the_slab_ang": ["O 1.78, O 1.78, O 1.84"], "heights_over_the_clean_slab's_highest_atom_but_H_ang": [0.7], "largest_move_of_a_slab_atom_but_H_ang": 0.55, "bader_charge_e": 1.77, "atoms'_Hirshfeld_moments_muB": [0.8], "moment_of_the_cell_muB": 2.9, "work_function_eV": 4.08}}, "free_atom's_unpaired_electrons": {"r²SCAN+rVV10": 4.0, "PBEsol": 4.0, "rev-vdW-DF2": 3.5, "HSE06+D3(BJ)": 2.0}, "bulk_metal_cohesive_energy_eV": {"r²SCAN+rVV10": 4.88, "PBEsol": 5.82, "rev-vdW-DF2": 5.38}, "clean_slab_in_r²SCAN+rVV10": {"band_edges_from_the_vacuum_on_a_2x2_mesh_through_Gamma_eV": [-7.53, -5.3]}, "other_runs": "Those of the lone adatom, the clean slab and the other references are in this pair's record of two atoms, and each smaller cluster's in its own.", "notes_on_the_results": {"doubts": ["The lone adatom is only metastable. A separate search found one that stretches or opens a bond of the surface, and is more strongly bound by 0.87 eV in r²SCAN+rVV10 (14% of its binding).", "With 4 Ti a learned potential gave a lower structure that came too near its periodic image, such as an endless chain, so a larger cell may hold a lower and longer shape.", "With 2, 3, 4 and 5 Ti a reacted structure lies lower in r²SCAN+rVV10, so the intact ones that the energies use are only metastable.", "The program questioned the state or energy of the lone adatom in HSE06+D3(BJ) (excitonic_instability), the flat cluster of 4 in HSE06+D3(BJ) (excitonic_instability, small_band_overlap) and the heaped cluster of 4 in HSE06+D3(BJ) (unconfirmed_state)."]}, "run_times": ["relaxations with a learned potential, and not DFT, 5 runs (131 atoms): 2 to 34 s each on one shared H100.", "search for a cluster's structures on the learned potential PET-MAD-S v1.6.0 (131 atoms): 1,031 s on 8 vCPUs (AMD EPYC).", "search for a cluster's structures on the learned potential PET-OMat-S v1.0.0 (131 atoms): 1,161 s on 8 vCPUs (AMD EPYC).", "r²SCAN+rVV10 points of a first look at a cluster, in the DFT code, 11 runs (131 atoms): 235 to 1,177 s each on 8 vCPUs (AMD EPYC, Intel Xeon).", "r²SCAN+rVV10 points of a first look at a cluster (first steps chosen on PET-MAD-S v1.6.0, corrected to them), in the DFT code, 4 runs (131 atoms): 267 to 572 s each on 8 vCPUs (AMD EPYC, Intel Xeon).", "r²SCAN+rVV10 points of a first look at a cluster (first steps chosen on PET-OMat-S v1.0.0, corrected to them), in the DFT code, 9 runs (131 atoms): 205 to 919 s each on 8 vCPUs (AMD EPYC, AMD EPYC 9755, Intel Xeon).", "r²SCAN+rVV10 points that relax a cluster (first steps chosen on PET-OMat-S v1.0.0, corrected to them), in the DFT code, 4 runs (131 atoms): 315 to 1,493 s each on 8 vCPUs (AMD EPYC, Intel Xeon).", "r²SCAN+rVV10 points that relax a cluster, in the DFT code, 4 runs (131 atoms): 1,135 to 2,587 s each on 8 vCPUs (Intel Xeon).", "r²SCAN+rVV10 points that relax a cluster (first steps chosen on PET-MAD-S v1.6.0, corrected to them), in the DFT code (131 atoms): 1,395 s on 8 vCPUs (Intel Xeon).", "r²SCAN+rVV10 points that relax a cluster, with the search for lower states, in the DFT code, 4 runs (131 atoms): 1,148 to 4,847 s each on 16 vCPUs (AMD EPYC, Intel Xeon).", "r²SCAN+rVV10 points that relax a cluster, with the search for lower states (first steps chosen on PET-OMat-S v1.0.0, corrected to them), in the DFT code, 2 runs (131 atoms): 1,504 to 2,299 s each on 16 vCPUs (AMD EPYC, Intel Xeon).", "PBEsol points that relax a cluster, with the search for lower states (first steps chosen on PET-OMat-S v1.0.0, corrected to them), in the DFT code (131 atoms): 1,134 s on 16 vCPUs (Intel Xeon).", "rev-vdW-DF2 points that relax a cluster, with the search for lower states (first steps chosen on PET-OMat-S v1.0.0, corrected to them), in the DFT code (131 atoms): 836 s on 16 vCPUs (AMD EPYC).", "r²SCAN+rVV10 single points of a cluster lifted off its slab, with the search for lower states, in the DFT code, 2 runs (5 atoms): 1,084 to 1,268 s each on 8 vCPUs (AMD EPYC).", "PBEsol points that relax a cluster, with the search for lower states, in the DFT code (131 atoms): 3,422 s on 16 vCPUs (Intel Xeon).", "rev-vdW-DF2 points that relax a cluster, with the search for lower states, in the DFT code (131 atoms): 1,230 s on 16 vCPUs (Intel Xeon)."]}